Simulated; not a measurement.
{"film": "amorphous In–Ga–Zn oxide (In:Ga:Zn = 1:4:1)", "defect": "an oxygen vacancy", "series": "Oxygen vacancies in amorphous In–Ga–Zn oxide (In:Ga:Zn = 1:4:1), from site to site", "method": "Plane-wave PAW DFT in our DFT code, at the one k-point (¼, ¼, ¼) and at the film's own fixed lattice. r²SCAN found the structures, with the middle of a smooth cutoff at 330 eV in the searches and then at 540 eV. HSE06, DD-PBE0 and HISS are single points at those structures, at 510 eV. DD-PBE0 has 1/ε∞ = 0.294 of exact exchange, by the film's calculated ε∞, and HISS is a double range-separated hybrid. An even number of electrons was relaxed without spin, and then tested for a lower magnetic state in r²SCAN, but in the hybrids only at saddles with a narrow gap. \"HSE06, relaxed\" is no single point, but has each structure converged again in HSE06. At each charge DFT relaxed starting structures about the site, and for a full shell that stayed there a learned potential proposed more. The lowest form at the site was taken, which needn't be the lowest in the cell. Where hops were searched, it then settled, step by step, into any lower minimum that it reaches with its electrons kept, either over less than 0.2 eV or, if that minimum is no hop away, by a way no higher than its lowest hop. Values are for the settled form unless they say otherwise. A vacancy lies at that O site of the perfect film which is left over when all O are matched to those by the least movement, so it can move while trapped electrons stay on some of the same metals. An ionised one often settles at another site, and its main level then includes that move. Annealing, which wasn't done, would let an ionised one find lower sites and the glass close up further about it, and so raise its levels. A hop moves an O or H by over 1.5 Å to another site, or changes what an H is bonded to. It keeps any trapped electrons at every minimum and saddle on its way, and in r²SCAN has a barrier back of at least 0.15 eV. Its barrier is r²SCAN's highest saddle over the start, with no zero-point energy or correction for images. Where it has several, those within 0.1 eV of that one were tested too, and some lower ones, as where its prefactor is large. Its rate adds the waiting time over any of them that lengthens the wait by a quarter or more in some method. An untested one may still be the slowest. A rate is along that one way, and counts no time in any minimum but the start. A hop's end may fall further. A single hop may be undone, so these aren't the activation energies of diffusion. Climbing-image nudged elastic bands (NEBs) ran towards the likeliest neighbouring minima. A saddle was sought at each hump, and any that converged was relaxed down both sides, until saddles, or NEBs with no hump, joined the two ends, or a few rounds had run. The lowest hops found are given, with each sort of end in turn. Rates are from harmonic transition-state theory with quantum modes and no thermal expansion, times Skodje and Truhlar's tunnelling factor for a parabolic barrier. A prefactor is one saddle's rate divided by exp(−barrier/kT), so it includes the zero-point energy, which the barrier leaves out. Every method's rate has r²SCAN's prefactor, in which any other mode within 15 cm⁻¹ of zero counts as 15. The modes are the whole cell's, at the lower cutoff. Structures and charges are r²SCAN's. In, Ga and Zn count as bonded to O within 2.65, 2.35 and 2.5 Å, and to H within 2.45, 2.2 and 2.25. A bond to O is broken or made if it passes that by 0.15 Å on both sides. Coordinates are in Å from the O, the vacant site, the H or the middle of two H.", "film's_making": "The film is modelled by 8 cubic, periodic and stoichiometric cells of 174 atoms, with no surface and no hydrogen of their own. A learned potential cooled each from a melt, at 10 K/ps from 1,900 to 700 K, at no pressure. r²SCAN relaxed the cells to zero pressure, though a cube keeps a shear stress of about 1 GPa, and aged them: it put a vacancy (neutral, and +2) or a proton at each O, or a hydride beside each metal atom, relaxed, undid that and relaxed again, and kept any form that was over 0.04 eV lower with no O–O or metal–metal bond. A wider search can still find lower ones. A sputtered or ALD film isn't made so, and its structure may differ.", "known_errors": "At 34 sites r²SCAN's search was repeated with twice the effort and another seed. Of their 50 lowest barriers, 37 stayed within 0.05 eV. The rest moved by a median of 24%, and three several-fold, mostly as the defect began in another form. At the full cutoff and with opposite finite differences, 12 hops' r²SCAN prefactors moved by 0.08 of a decade (root mean square; 20%), but the harmonic approximation itself wasn't tested. Converged again in cells eight times as large, in r²SCAN at the lower cutoff, 61 barriers moved by 0.10 eV (root mean square; 12% of their mean), and most where the defect rearranges the film widely. Nine more had saddles whose filled level lay over r²SCAN's conduction edge or within 0.3 eV of it, and at least four of those ionised. Even with their electrons kept at the defect, the nine fell by 25% on average (17% in HSE06 at those structures), and two by over 75%. At the same structures, 31 r²SCAN barriers differed in VASP by 0.05 eV (root mean square; 6%). Against the RPA at the same structures, 36 barriers of defects with H were on average 12% lower in r²SCAN, and 7 to 8% in HSE06 and DD-PBE0, while HISS's scattered by 12%. For 24 of bare vacancies, the root mean square difference was 5% in HSE06 and DD-PBE0, 10% in r²SCAN and 14% in HISS. ", "lab_check": "We found no measured barrier or rate that is known to be this defect's, so these values are unchecked. Models of films' anneals and transistors' drift that were built on like calculations have missed their tests against measurements.", "cell": {"atoms": "In12 Ga48 Zn12 O102", "side_Å": 12.87, "film's_density_g/cm³": 5.53}, "site": "cell 4, site 159 (In3Ga), an O that was chosen at random, apart from its cell's others", "charges": [{"charge": "+2", "start": {"vacant_O_site_in_the_perfect_film": {"its_metals_(and_how_many_O_each_has)": "Ga at 1.83 Å (4 O), In at 2.22 Å (6 O), In at 2.32 Å (6 O), In at 2.48 Å (6 O)", "Bader_charge_e": -1.31, "electron's_potential_energy_over_the_mean_at_O_eV": -0.08}}, "search": "13 relaxations at neighbouring places, 47 NEBs and 53 saddles", "hops": [{"hop": "the vacancy moves", "saddles_on_the_way": 1, "film's_change": {"furthest_move": "O by 1.58 Å", "move_over_0.5_Å": "2 O and 1 Ga", "bonds_broken": "2 Ga–O and 1 Zn–O", "bonds_made": "1 Ga–O"}, "saddle": {"its_unstable_mode_moves_most": "O", "moving_O's_metals": "Ga at 1.83 Å (4 O), In at 2.05 Å (5 O)", "atoms_within_3.5_Å_of_the_moving_O_xyz": "O 0.00 0.00 0.00; Ga -0.24 -1.25 -1.31; In -0.49 1.88 0.65; Ga 0.93 1.35 -2.08; Ga 2.56 -0.76 -0.01; O 1.75 -1.17 1.67; Ga 0.16 -0.96 2.52; O 1.35 -2.18 -0.91; O -0.66 2.30 -1.44; O -0.32 0.04 -2.78; O 0.11 0.99 2.73; O 2.39 -0.05 -1.96; O -1.58 -2.45 -1.08; O 2.10 2.25 -0.81; O -2.49 1.79 1.26; O -1.73 -0.92 2.71; O -0.29 -3.02 1.60; In -2.33 -2.35 1.13", "imaginary_wavenumber_cm⁻¹": 135}, "end": {"metals_about_the_emptied_site": "InGa2"}, "end_over_the_start_eV": {"r²SCAN": 0.15, "HSE06": 0.24, "DD-PBE0": 0.27, "HISS": 0.3, "HSE06, relaxed": 0.24}, "barrier_eV": {"r²SCAN": 0.4, "HSE06": 0.45, "DD-PBE0": 0.47, "HISS": 0.48, "HSE06, relaxed": 0.45}, "barrier's_range_across_methods": {"eV": 0.08, "percent_of_their_mean": 18}, "zero-point_change_eV": -0.02, "rates": {"100 °C": {"prefactor_THz": 12.0, "log10_of_the_rate_per_second": {"r²SCAN": 7.7, "HSE06": 7.0, "DD-PBE0": 6.7, "HISS": 6.6, "HSE06, relaxed": 7.0}, "range_in_decades": 1.1}, "250 °C": {"prefactor_THz": 12.0, "log10_of_the_rate_per_second": {"r²SCAN": 9.2, "HSE06": 8.7, "DD-PBE0": 8.5, "HISS": 8.4, "HSE06, relaxed": 8.7}, "range_in_decades": 0.8}, "400 °C": {"prefactor_THz": 11.0, "log10_of_the_rate_per_second": {"r²SCAN": 10.1, "HSE06": 9.7, "DD-PBE0": 9.5, "HISS": 9.4, "HSE06, relaxed": 9.7}, "range_in_decades": 0.6}}}, {"hop": "the vacancy moves", "saddles_on_the_way": 2, "film's_change": {"furthest_move": "O by 2.27 Å", "move_over_0.5_Å": "5 O, 3 Ga and 1 Zn", "bonds_broken": "2 In–O, 4 Ga–O and 1 Zn–O", "bonds_made": "2 In–O, 2 Ga–O and 1 Zn–O"}, "saddle": {"its_unstable_mode_moves_most": "O", "moving_O's_metals": "Ga at 1.80 Å (4 O), In at 2.18 Å (6 O)", "atoms_within_3.5_Å_of_the_moving_O_xyz": "O 0.00 0.00 0.00; Ga 1.56 0.69 -0.55; In -0.52 -0.56 2.04; Ga 0.71 -2.11 -0.93; O 2.36 -1.00 -0.54; O -2.28 0.45 1.50; O -0.96 -1.88 -2.00; In -1.75 2.25 0.70; O -1.50 -2.31 1.03; O 1.68 -1.26 2.35; O 1.60 1.88 -2.03; In -3.00 -1.11 0.11; O -1.52 2.48 -1.39; O 2.61 1.88 0.47; Ga -1.69 -0.36 -2.77; O -2.93 0.19 -1.57; O -0.19 0.62 -3.34; Ga -0.14 2.33 -2.56", "imaginary_wavenumber_cm⁻¹": 173}, "end": {"metals_about_the_emptied_site": "Ga3"}, "end_over_the_start_eV": {"r²SCAN": -0.83, "HSE06": -0.86, "DD-PBE0": -0.87, "HISS": -0.99, "HSE06, relaxed": -0.87}, "barrier_eV": {"r²SCAN": 0.67, "HSE06": 0.65, "DD-PBE0": 0.66, "HISS": 0.61, "HSE06, relaxed": 0.65}, "barrier's_range_across_methods": {"eV": 0.06, "percent_of_their_mean": 9}, "zero-point_change_eV": 0.02, "rates": {"100 °C": {"prefactor_THz": 1.9, "log10_of_the_rate_per_second": {"r²SCAN": 3.2, "HSE06": 3.5, "DD-PBE0": 3.4, "HISS": 4.0, "HSE06, relaxed": 3.4}, "range_in_decades": 0.8}, "250 °C": {"prefactor_THz": 2.2, "log10_of_the_rate_per_second": {"r²SCAN": 5.9, "HSE06": 6.1, "DD-PBE0": 6.0, "HISS": 6.4, "HSE06, relaxed": 6.0}, "range_in_decades": 0.6}, "400 °C": {"prefactor_THz": 2.4, "log10_of_the_rate_per_second": {"r²SCAN": 7.3, "HSE06": 7.5, "DD-PBE0": 7.5, "HISS": 7.8, "HSE06, relaxed": 7.5}, "range_in_decades": 0.4}}}, {"hop": "the vacancy moves", "saddles_on_the_way": 3, "at_the_highest": "a rearrangement on the way", "film's_change": {"furthest_move": "O by 1.87 Å", "move_over_0.5_Å": "13 O, 5 Ga and 1 Zn", "bonds_broken": "2 In–O, 7 Ga–O and 2 Zn–O", "bonds_made": "1 In–O, 7 Ga–O and 1 Zn–O"}, "saddle": {"its_unstable_mode_moves_most": "Ga", "moving_O's_metals": "Ga at 1.90 Å (5 O), Ga at 2.04 Å (6 O), In at 2.13 Å (5 O)", "atoms_within_3.5_Å_of_the_moving_O_xyz": "O 0.00 0.00 0.00; Ga 1.79 -0.57 0.31; Ga 0.30 1.16 -1.65; In -0.86 1.61 1.11; Ga -1.05 -1.60 -1.62; O 1.72 -0.22 -1.96; O -1.23 2.21 -0.87; O -1.12 0.05 -2.44; O 1.16 -1.48 1.98; O 1.57 2.24 -0.48; O -0.21 -2.95 -0.68; O -0.36 0.71 3.06; O 2.30 -2.31 -0.11; Ga 0.74 -3.06 0.94; Ga -0.36 -1.34 3.04; O 3.42 0.30 0.27", "imaginary_wavenumber_cm⁻¹": 52}, "end": {"metals_about_the_emptied_site": "In3"}, "end_over_the_start_eV": {"r²SCAN": 0.03, "HSE06": -0.03, "DD-PBE0": -0.09, "HISS": -0.29, "HSE06, relaxed": -0.03}, "barrier_eV": {"r²SCAN": 1.04, "HSE06": 1.01, "DD-PBE0": 0.98, "HISS": 0.91, "HSE06, relaxed": 1.01}, "barrier's_range_across_methods": {"eV": 0.13, "percent_of_their_mean": 13}, "zero-point_change_eV": 0.06, "rates": {"100 °C": {"prefactor_THz": 0.14, "log10_of_the_rate_per_second": {"r²SCAN": -3.0, "HSE06": -2.4, "DD-PBE0": -2.1, "HISS": -1.2, "HSE06, relaxed": -2.5}, "range_in_decades": 1.8}, "250 °C": {"prefactor_THz": 0.2, "log10_of_the_rate_per_second": {"r²SCAN": 1.2, "HSE06": 1.6, "DD-PBE0": 1.8, "HISS": 2.5, "HSE06, relaxed": 1.6}, "range_in_decades": 1.3}, "400 °C": {"prefactor_THz": 0.23, "log10_of_the_rate_per_second": {"r²SCAN": 3.5, "HSE06": 3.8, "DD-PBE0": 4.0, "HISS": 4.5, "HSE06, relaxed": 3.8}, "range_in_decades": 1.0}}}]}, {"charge": "0", "start": {"vacant_O_site_in_the_perfect_film": {"its_metals_(and_how_many_O_each_has)": "Ga at 1.83 Å (4 O), In at 2.22 Å (6 O), In at 2.32 Å (6 O), In at 2.48 Å (6 O)", "Bader_charge_e": -1.31, "electron's_potential_energy_over_the_mean_at_O_eV": -0.08}, "trapped_electrons": {"of_the_highest_filled_level": "Ga with 3 O has 23% (and gains 0.73 e), In with 4 O has 14% (and gains 0.44 e)", "closest_of_those_metals": "Ga–In at 2.78 Å, against 3.46 in the perfect film"}}, "search": "14 relaxations at neighbouring places, 23 NEBs and 22 saddles", "ionising": "It can give electrons to the conduction band. In r²SCAN the lowest such way found has its top 0.54 eV over the start. That is only an upper bound, and has no rate, since the band lies well over its true edge at this k-point. That way is lower than any hop that was found at this charge, so in r²SCAN it would probably ionise first.", "hops": [{"hop": "the vacancy moves", "saddles_on_the_way": 1, "film's_change": {"furthest_move": "O by 2.83 Å", "move_over_0.5_Å": "1 O and 1 In", "bonds_broken": "3 In–O", "bonds_made": "2 In–O and 1 Ga–O"}, "saddle": {"its_unstable_mode_moves_most": "O", "moving_O's_metals": "In at 2.04 Å (5 O), In at 2.07 Å (5 O), Ga at 2.22 Å (4 O), In at 2.55 Å (5 O)", "atoms_within_3.5_Å_of_the_moving_O_xyz": "O 0.00 0.00 0.00; In -0.43 1.98 -0.22; In 0.58 -1.14 1.62; Ga 1.88 -0.03 -1.19; In -1.75 -1.68 -0.81; O -0.34 -2.67 0.38; O 0.98 -1.43 -2.15; O -1.72 -0.41 -2.46; O -0.43 1.97 -2.35; O -2.64 1.54 -0.63; O 1.39 0.33 2.95", "imaginary_wavenumber_cm⁻¹": 237}, "end": {"trapped_electrons": {"of_the_highest_filled_level": "In with 3 O has 22% (and gains 0.67 e), In with 5 O has 16% (and gains 0.46 e)", "closest_of_those_metals": "In–In at 2.74 Å, against 3.30 in the perfect film"}, "metals_about_the_emptied_site": "In3"}, "end_over_the_start_eV": {"r²SCAN": -1.35, "HSE06": -1.43, "DD-PBE0": -1.48, "HISS": -1.59, "HSE06, relaxed": -1.43}, "barrier_eV": {"r²SCAN": 0.86, "HSE06": 1.11, "DD-PBE0": 1.24, "HISS": 1.5, "HSE06, relaxed": 1.1}, "barrier's_range_across_methods": {"eV": 0.64, "percent_of_their_mean": 55}, "zero-point_change_eV": -0.07, "rates": {"100 °C": {"prefactor_THz": 78.0, "log10_of_the_rate_per_second": {"HSE06": -1.1, "DD-PBE0": -2.9, "HISS": -6.3, "HSE06, relaxed": -0.9}, "range_in_decades": 5.4}, "250 °C": {"prefactor_THz": 57.0, "log10_of_the_rate_per_second": {"HSE06": 3.1, "DD-PBE0": 1.8, "HISS": -0.7, "HSE06, relaxed": 3.2}, "range_in_decades": 3.9}, "400 °C": {"prefactor_THz": 50.0, "log10_of_the_rate_per_second": {"HSE06": 5.4, "DD-PBE0": 4.4, "HISS": 2.5, "HSE06, relaxed": 5.5}, "range_in_decades": 3.0}}, "notes": ["At the saddle, in r²SCAN, the highest filled level lies over the conduction edge or within 0.3 eV of it, so in a larger cell the band may take its electrons."]}]}], "note_on_the_runs": "A run of rough relaxations has up to four, with the time of all and the steps of the longest.", "run_times": ["rough r²SCAN relaxations of a search, in our DFT code, 8 runs (173 atoms): 184 to 2,451 s each on 4 vCPUs (AMD EPYC, Intel Xeon).", "rough r²SCAN bands, with their saddles and descents, in our DFT code, 70 runs (173 atoms): 141 to 5,110 s each on 4 vCPUs (AMD EPYC, Intel Xeon).", "r²SCAN saddle search and single point, in our DFT code, 5 runs (173 atoms): 273 to 1,247 s each on 8 vCPUs (AMD EPYC, Intel Xeon).", "single points in HSE06, DD-PBE0, HISS, with the search for lower states, in our DFT code, 8 runs (173 atoms): 41 to 106 s each on one H100.", "HSE06 saddle search and single point, in our DFT code, 4 runs (173 atoms): 31 to 35 s each on one H100.", "r²SCAN relaxation and single point, in our DFT code, 4 runs (173 atoms): 191 to 609 s each on 8 vCPUs (AMD EPYC, Intel Xeon).", "HSE06 relaxation and single point, in our DFT code, 4 runs (173 atoms): 23 to 25 s each on one H100.", "the whole cell's rough r²SCAN force constants, by finite differences, in our DFT code, 6 runs (173 atoms): 189 to 215 s each on one H100."]}